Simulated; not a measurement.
{"series": "Adsorption of Si(nPr)(OMe)3 on Si(100)", "what_changes": "how the surface is ended", "about": "These values are gathered from the members' own records, and the series may have further members that aren't given here. A pair of members is compared in the methods that have both. The methods disagree on it if two put it in opposite orders, each by more than any stated margin, and it's otherwise too close to tell if one is within that margin. Signs are counted likewise. A percentage is null where the mean size is within the margin. Agreement between methods doesn't show that they're right.", "quantities": [{"quantity": "adsorption energy, in eV", "methods_and_checks": ["Plane-wave PAW DFT, with one adsorbate in a periodic slab's cell. A learned potential proposed the poses, r²SCAN+rVV10 relaxed the best, and the other functionals took its lowest structure, which they relaxed again on metals and left as it was elsewhere, so another form may be lower in them. Each value is for the lowest structure found in which the adsorbate stays whole, counted from the clean slab and the free adsorbate, and is negative for binding. A member that reacted in every start, or in effect in its lowest structure, is missing. Reactions weren't searched for and no barrier was calculated, so a member with no remark on a lower product may be only metastable too. Members can also differ in their cell, as each one's coverage shows, and unlike surfaces in their slab's thickness and in how fully they're ended."], "members": [{"member": "Si(100)-(2×1), with one Cl on each dimer atom", "note": "0.4 per nm²; no bond to the surface; its class is unchecked against measurements", "r²SCAN+rVV10": -0.49, "rev-vdW-DF2": -0.46, "RPBE-D3": -0.45, "HSE06-D3": -0.54, "ωB97M-V": -0.55}, {"member": "Si(100)-(2×1), with one H on each dimer atom", "note": "0.4 per nm²; no bond to the surface; its class is unchecked against measurements", "r²SCAN+rVV10": -0.47, "rev-vdW-DF2": -0.49, "RPBE-D3": -0.48, "HSE06-D3": -0.62, "ωB97M-V": -0.59}, {"member": "Si(100)-(2×1), with one OH and one H on each dimer, and every OH on the same side of the row", "note": "0.4 per nm²; hydrogen-bonded; counted from a metastable form of the clean slab; its class is unchecked against measurements", "r²SCAN+rVV10": -0.85, "rev-vdW-DF2": -0.8, "RPBE-D3": -0.74, "HSE06-D3": -0.88, "ωB97M-V": -0.86}], "agreement": {"margin": 0.05, "all methods": {"on_each_member's_sign": {"agree": 3, "disagree": 0}, "on_each_pair's_order": {"agree": 2, "disagree": 0, "too_close_to_tell": 1}}, "rev-vdW-DF2 against r²SCAN+rVV10": {"on_each_member's_sign": {"agree": 3, "disagree": 0}, "on_each_pair's_order": {"agree": 2, "disagree": 0, "too_close_to_tell": 1}, "mean_difference": 0.02, "mean_absolute_difference_as_percent_of_the_mean_size": 5.5, "mean_absolute_difference_in_changes_between_members_as_percent_of_their_mean_size": 18.4}, "RPBE-D3 against r²SCAN+rVV10": {"on_each_member's_sign": {"agree": 3, "disagree": 0}, "on_each_pair's_order": {"agree": 2, "disagree": 0, "too_close_to_tell": 1}, "mean_difference": 0.0467, "mean_absolute_difference_as_percent_of_the_mean_size": 8.8, "mean_absolute_difference_in_changes_between_members_as_percent_of_their_mean_size": 31.6}, "HSE06-D3 against r²SCAN+rVV10": {"on_each_member's_sign": {"agree": 3, "disagree": 0}, "on_each_pair's_order": {"agree": 2, "disagree": 0, "too_close_to_tell": 1}, "mean_difference": -0.0767, "mean_absolute_difference_as_percent_of_the_mean_size": 12.7, "mean_absolute_difference_in_changes_between_members_as_percent_of_their_mean_size": 31.6}, "ωB97M-V against r²SCAN+rVV10": {"on_each_member's_sign": {"agree": 3, "disagree": 0}, "on_each_pair's_order": {"agree": 2, "disagree": 0, "too_close_to_tell": 1}, "mean_difference": -0.0633, "mean_absolute_difference_as_percent_of_the_mean_size": 10.5, "mean_absolute_difference_in_changes_between_members_as_percent_of_their_mean_size": 28.9}}}]}